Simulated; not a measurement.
{"formula": "Na6PoO5", "space_group": "I4mm", "property": "band gap", "method": {"name": "HSE06, without phonons or spin–orbit coupling, but for the values that name the coupling", "program": "dft", "known_error": "We have no test against measurement on compounds of Po or At, and in our tests on 56 of Tl, Pb or Bi, HSE06 without spin–orbit coupling missed the measured gap by 0.5 eV on average, and was usually too wide."}, "notes": ["HSE06's band edges were sought on its k-mesh, at points where the ground state's bands lie at or near their edges, and where its own levels pointed to a narrower gap. So a place that symmetry doesn't fix is usually taken from those bands, and is only rough.", "The change that spin–orbit coupling makes to the gap is from HSE06 made self-consistent with it.", "In our tests on 16 gaps under 4 eV, HSE06 with the coupling was 0.2 eV narrower than measured on average, and it can be 1 eV narrower in an ionic crystal.", "Coordinates of k are in the reciprocal axes of the conventional cell.", "The remaining notes are on the crystal's structure and ground state.", "Nearly all the compounds of Po from which the hull is built are copies of like elements' compounds, so a missing competing phase is likelier than usual."], "structure": {"cell": {"a": 7.864, "c": 5.515}, "sites": [["Na", "4b", 0, 0.5, 0], ["Na", "8c", 0.199, 0.199, 0.0947], ["Po", "2a", 0, 0, 0.6566], ["O", "2a", 0, 0, 0.2719], ["O", "8d", 0.2752, 0, 0.7579]], "relaxed_in": "r²SCAN", "starting_structure": "a guess, made by putting other elements into another crystal's structure, with its cell estimated from like compounds, by learned potentials and a fit to DFT's volumes"}, "values": {"band_gap_eV": 3.08, "gap_type": "indirect", "valence_top_at": "zone-boundary point k = (0.5, 0.5, 0.5)", "conduction_bottom_at": "near k = (0.03, 0.03, 0.51)", "least_direct_gap_eV": 3.23, "least_direct_gap_at": "zone-boundary point k = (0.5, 0.5, 0.5)", "band_gap_with_spin_orbit_eV": 2.62, "least_direct_gap_with_spin_orbit_eV": 2.67}, "ground_state": {"method": "r²SCAN", "program": "dft", "energy_above_hull_meV_per_atom": 25, "band_gap_eV": 2.48, "band_gap_with_spin_orbit_eV": 2.05, "magnetic_order": "none"}, "run_times": {"this_property": ["HSE06 single point with band energies, 2 runs (12 atoms): 17 s (4×4×4 k-mesh, bands at 1 k-point) and 27 s (3×3×3 k-mesh, bands at 3 k-points) on 16 vCPUs (Intel Xeon).", "HSE06+SOC single point with band energies (12 atoms, 3×3×3 k-mesh, bands at 3 k-points): 2.5 min on 16 vCPUs (Intel Xeon).", "Together these used 52 vCPU-minutes."]}}